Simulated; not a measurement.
{"series": "The size of Cl on a site of C in crystals with a gap, at the charge +3", "what_changes": "the host", "about": "These values are gathered from the members' own records, and the series may have further members that aren't given here. A pair of members is compared in the methods that have both. The methods disagree on it if two put it in opposite orders, each by more than any stated margin, and it's otherwise too close to tell if one is within that margin. Signs are counted likewise. A percentage is null where the mean size is within the margin. Agreement between methods doesn't show that they're right.", "quantities": [{"quantity": "the relaxation volume with the Fermi level tied to the conduction band's edge, in Å³", "methods_and_checks": ["Plane-wave PAW DFT, from supercells' stresses, with each method on its own lattice. Against measurements, and as a share of their mean size, HSE06 missed the volumes of 12 dopants in Si, Ge, GaAs and diamond by 20% on average, the pressure shifts of 16 levels in Si, Ge, GaAs and InP by 19%, and the traceless dipoles of 6 defects in Si and diamond by 26%, with every clear sign right. Most of those levels' shifts are largely the band's own. No other host was checked, and so no oxide or nitride."], "members": [{"member": "3C-SiC", "HSE06": 9.2, "DD-r²SCAN": 9.5, "r²SCAN": 9.6}, {"member": "4H-SiC", "HSE06": 11.2, "DD-r²SCAN": 11.4, "r²SCAN": 11.6}], "agreement": {"margin": 0.7, "all methods": {"on_each_member's_sign": {"agree": 2, "disagree": 0}, "on_each_pair's_order": {"agree": 1, "disagree": 0}}, "DD-r²SCAN against HSE06": {"on_each_member's_sign": {"agree": 2, "disagree": 0}, "on_each_pair's_order": {"agree": 1, "disagree": 0}, "mean_difference": 0.25, "mean_absolute_difference_as_percent_of_the_mean_size": 2.5, "mean_absolute_difference_in_changes_between_members_as_percent_of_their_mean_size": 5.0}, "r²SCAN against HSE06": {"on_each_member's_sign": {"agree": 2, "disagree": 0}, "on_each_pair's_order": {"agree": 1, "disagree": 0}, "mean_difference": 0.4, "mean_absolute_difference_as_percent_of_the_mean_size": 3.9, "mean_absolute_difference_in_changes_between_members_as_percent_of_their_mean_size": 0.0}}}]}